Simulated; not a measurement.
{"material": "Fd-3m Bi₂Ir₂O₇(111) on P-3m1 La₂O₂Se(0001)", "family": "metals on semiconductors and insulators", "design": {"substrate": "La2O2Se", "film": "Bi2Ir2O7", "fit": 1}, "method": "One abrupt interface between two stoichiometric slabs in vacuum, at 0 K, with the film strained to the substrate. Indices are on the axes of each space group's standard setting. Each crystal was relaxed beforehand in r²SCAN+rVV10 in VASP. The learned potential PET-MAD ranked its faces and endings, and with D3 chose the arrangement, and but for magnetic metals and some other magnets set the film's thinning and inner displacements and each slab's far face, which DFT holds as they are. r²SCAN+rVV10 in our DFT code (PAW, 480 eV, dipole correction) relaxed up to 6 Å on each side of the interface, and the same atoms of each slab alone, for up to three pairs of endings. The values are those of the pair with the highest work of separation less the cost of its two cuts, which is the potential's less what the bare slabs gain in DFT. Band edges are those of the unstrained bulk crystals in HSE06, plus any spin–orbit shift from r²SCAN in VASP, lined up by the atoms' potentials in each slab's middle, and followed to the interface along any field there.", "check_against_measurements": {"summary": "The barriers were compared with published measurements on 249 pairs, whatever face was measured and with a pair's two barriers related by its measured gap, and were 0.45 eV off for electrons and 0.53 for holes (root mean square), with the largest misses on wide gaps. Their differences between two substrates under one metal beat predicting none, though for electrons only narrowly without the gaps of over 5 eV, but those between two metals on one substrate didn't: they were 0.44 eV off against 0.38, though 70% of those measured at 0.2 eV or more had the right sign. The works were compared with those of 62 pairs, mostly from liquid drops on ceramics or glass and then raised by 28% (the median by which the solid metals' calculated surface energies exceed their liquids' measured surface tensions), and were 0.76 J/m² too high on average, most of all on nitrides, SiC and diamond, and their differences were worse than predicting none (1.04 against 0.54 J/m²). The dipole is unchecked. Where two metals' barriers were calculated to differ by 0.65 eV or more, the measured difference was typically a third of that, so a ranking of metals is the calculation's, and may not hold in real contacts. The 25 electron barriers that were calculated at 0.6 eV or less, with 1.5 eV or more for holes, were 0.5 eV too low on average. About a fifth of the library was added after this comparison: most of its magnets, ordered alloys and semimetals, every crystal of over 24 atoms, and those with Pr, Nd or a noble gas. Eleven electron barriers with those metals, seven of them Cr's, were then 0.77 eV off, or 0.43 without Cr on BN, which was 2.2 eV too low. Three more were stopped unfinished.", "properties": {"electron barrier": {"bar": "missed, with an error in a change of substrate of 0.63 eV, against a bar of 0.40 and 1.31 for predicting no change", "least_change_taken_as_resolved": "0.65 eV"}, "hole barrier": {"bar": "missed, with an error in a change of substrate of 0.80 eV, against a bar of 0.40 and 1.71 for predicting no change", "least_change_taken_as_resolved": "0.8 eV"}}, "failed": {"a barrier's change between two metals on one substrate": "an error of 0.44 eV, against a bar of 0.40 and 0.38 for predicting no change", "work of separation": "an error in a change of 1.04 J/m², against a bar of 0.45 and 0.54 for predicting no change"}}, "known_limit": "Against measurements of liquid metals on crystals with a gap, this method's works of separation did worse than predicting no change. They are those of ideal, clean faces, and can be many times the measured ones, above all on diamond, SiC and nitrides.", "warnings": ["Nothing tests whether the two crystals would react, or whether this interface could be grown. Other faces, endings or oxygen contents can give very different values."], "caution": "Some of these results are doubtful; see the notes after them.", "substrate": {"formula": "La2O2Se", "space_group": "P-3m1", "lattice_lengths_A": [4.074, 4.074, 7.153], "face": "(0001)", "cells_in_the_ending": 1, "outer_planes_before_relaxing": "O, La at 0.6 Å, Se at 2.7 Å", "hse06_gap_eV": 3.26, "r2scan_rvv10_gap_without_spin_orbit_coupling_eV": 2.71, "spin_orbit_coupling_included": true, "bare_ionisation_energy_eV": 4.81, "bare_electron_affinity_eV": 1.55}, "film": {"formula": "Bi2Ir2O7", "space_group": "Fd-3m", "lattice_lengths_A": [10.308, 10.308, 10.308], "face": "(111)", "cells_in_the_ending": 1, "outer_planes_before_relaxing": "O₄, Bi₃Ir at 1.0 Å, O₄ at 1.9 Å", "note": "The lattice lengths are the unstrained crystal's, and the bare levels the strained film's.", "bare_work_function_eV": 5.8}, "fit": "1 cell of Bi₂Ir₂O₇(111) on 3 of La₂O₂Se(0001), with [1-10] along [1-100], in 43.1 Å² and 89 atoms; the film is strained by −3.2% and −3.2% in the plane and +2.8% along its normal", "values": {"electron_barrier_eV": 2.54, "hole_barrier_eV": 0.72, "work_of_separation_J_per_m2": 1.15, "shortest_distance_across_A": 2.17, "interface_dipole_eV": 1.71}, "standard_errors": {"work_of_separation_J_per_m2": 0.02, "electron_barrier_eV": 0.46, "hole_barrier_eV": 0.46, "interface_dipole_eV": 0.45, "shortest_distance_across_A": 0.05}, "definitions": {"electron_barrier_eV": "The substrate's conduction edge less the Fermi level.", "hole_barrier_eV": "The Fermi level less the substrate's valence edge.", "work_of_separation_J_per_m2": "The energy to part the interface into two relaxed slabs, with the film still strained.", "shortest_distance_across_A": "The shortest distance between an atom of the substrate and one of the film.", "interface_dipole_eV": "How far joining raises the film's levels against the substrate's, from where a common vacuum level puts them.", "standard_errors": "Rough allowances for tied endings, a field in a slab, charge in r²SCAN's bands or a semimetal's gap on the k-mesh. They aren't statistical, and leave out the method's own error."}, "search": ["the learned potential PET-MAD, with D3's dispersion, relaxed 32 placings of 2 pairs of endings, and has a work of separation of 1.31 J/m² for this one", "La₂O₂Se ends, before relaxing and in one cell of its face, in O, La at 0.6 Å, Se at 2.7 Å", "Bi₂Ir₂O₇ ends, before relaxing and in one cell of its face, in O₄, Bi₃Ir at 1.0 Å, O₄ at 1.9 Å"], "other_endings": ["in the same DFT with Bi₂Ir₂O₇ ending in O₃, BiIr₃ at 0.5 Å, O₃ at 1.0 Å, O₄ at 2.5 Å, which ranks 0.02 J/m² behind: electron barrier 1.63 eV, hole barrier 1.64 eV, dipole +0.82 eV and work of separation 1.11 J/m² (its joined cell's furthest atom, of O, moved 1.14 Å)", "another pair of endings ties with the first, in this ranking or in the potential's alone, so its values could have come first"], "bonding": "shortest distance across 2.17 Å (Bi–O, the film's atom first); contacts within 1.17 times their covalent radii and 0.7 Å of both atoms' shortest: Bi–O 4.6 per nm² at 2.17–2.29 Å, O–La 9.3 per nm² at 2.38–3.15 Å", "structure": {"cell_A": [[0.0, 7.056, 0.0], [-6.111, -3.528, 0.0], [0.0, 0.0, 46.08]], "symbols": "O La Se La O O La Se La O O La Se La O O La Se La O O La Se La O O La Se La O O La Se La O O La Se La O O La Se La O O O O Bi Ir Ir Ir O O O O O O O Bi Bi Bi Ir O O O O O O O Bi Ir Ir Ir O O O O O O O Bi Bi Bi Ir O O O O", "substrate_atoms": 45, "positions_from_the_learned_potential_A": [[-4.08, 2.35, 6.87], [-2.04, 1.18, 7.41], [-4.07, 0.0, 9.49], [-4.07, 2.35, 11.56], [-2.04, 1.18, 12.2], [-4.07, 2.35, 13.97], [-2.04, 1.18, 14.6], [-4.07, -0.0, 16.66], [-4.07, 2.35, 18.72], [-2.04, 1.18, 19.35], [-4.07, 2.35, 21.12], [-2.04, 1.18, 21.78], [-3.94, -0.03, 23.83], [-4.2, 2.4, 25.81], [-2.07, 2.51, 26.84], [-0.0, 2.35, 6.87], [-4.08, -2.35, 7.41], [-0.0, 0.0, 9.49], [-6.11, -1.18, 11.56], [-4.07, -2.35, 12.2], [-6.11, -1.18, 13.97], [-4.07, -2.35, 14.6], [0.0, 0.0, 16.66], [-6.11, -1.18, 18.72], [-4.07, -2.35, 19.35], [-6.11, -1.18, 21.12], [-4.08, -2.35, 21.79], [-0.08, 0.01, 23.79], [-6.02, -1.13, 25.81], [-4.18, 4.57, 26.43], [-2.04, 5.88, 6.87], [-0.0, 4.7, 7.41], [-2.04, 3.53, 9.49], [-2.04, 5.88, 11.56], [-6.11, 1.18, 12.2], [-2.04, 5.88, 13.97], [-6.11, 1.18, 14.6], [-2.04, 3.53, 16.66], [-2.04, 5.88, 18.72], [-6.11, 1.18, 19.35], [-2.04, 5.88, 21.12], [-0.01, 4.71, 21.8], [-2.07, 3.53, 23.73], [-2.04, 5.46, 26.36], [-6.06, 1.12, 26.14], [-0.08, 1.11, 39.21], [-0.07, 3.96, 39.21], [-3.72, -0.99, 39.21], [-1.3, 6.06, 38.91], [-4.38, 4.35, 38.56], [-1.22, 2.53, 38.56], [-4.38, 0.72, 38.56], [-2.45, 4.05, 38.1], [-2.46, 1.02, 38.09], [-5.07, 2.53, 38.09], [-4.5, -2.48, 36.62], [-4.5, 0.49, 36.61], [-0.97, 2.54, 36.61], [-1.29, 6.06, 36.81], [-2.28, 0.73, 35.62], [-5.41, 2.53, 35.62], [-2.28, 4.34, 35.62], [-5.36, -0.99, 35.61], [-3.33, 2.53, 34.89], [-0.09, 3.99, 34.53], [-0.09, 1.08, 34.53], [-3.68, -0.99, 34.53], [-2.13, 4.6, 33.09], [-2.13, 0.47, 33.07], [-5.69, 2.54, 33.04], [-3.29, 2.56, 32.46], [-0.26, 4.29, 32.57], [-3.31, -0.99, 32.55], [-0.26, 0.78, 32.54], [-4.51, 0.46, 32.01], [-4.51, -2.45, 32.01], [-0.95, 2.54, 32.11], [-0.4, 4.63, 30.63], [-0.43, 0.46, 30.58], [-2.94, -0.98, 30.62], [-3.51, 2.55, 30.3], [-4.49, 4.34, 29.37], [-1.52, 2.41, 28.92], [-4.55, 0.71, 29.54], [-1.28, 6.05, 29.59], [-5.57, -0.91, 28.23], [-2.15, 0.21, 28.31], [-2.15, 4.6, 28.57], [-5.64, 2.54, 28.52]], "relaxed_positions_A": [[-4.08, 2.35, 6.87], [-2.04, 1.18, 7.41], [-4.07, 0.0, 9.49], [-4.07, 2.35, 11.56], [-2.04, 1.18, 12.2], [-4.07, 2.35, 13.97], [-2.04, 1.18, 14.6], [-4.07, 0.0, 16.66], [-4.07, 2.35, 18.72], [-2.04, 1.18, 19.35], [-4.07, 2.35, 21.12], [-2.03, 1.17, 21.75], [-3.91, -0.09, 23.87], [-4.14, 2.33, 25.74], [-2.05, 2.58, 26.83], [-0.0, 2.35, 6.87], [-4.08, -2.35, 7.41], [-0.0, 0.0, 9.49], [-6.11, -1.18, 11.56], [-4.07, -2.35, 12.2], [-6.11, -1.18, 13.97], [-4.07, -2.35, 14.6], [0.0, 0.0, 16.66], [-6.11, -1.18, 18.72], [-4.07, -2.35, 19.35], [-6.11, -1.18, 21.12], [-4.07, -2.36, 21.75], [-0.06, -0.01, 23.84], [-6.03, -1.15, 25.77], [-4.21, 4.5, 26.67], [-2.04, 5.88, 6.87], [-0.0, 4.7, 7.41], [-2.04, 3.53, 9.49], [-2.04, 5.88, 11.56], [-6.11, 1.18, 12.2], [-2.04, 5.88, 13.97], [-6.11, 1.18, 14.6], [-2.04, 3.53, 16.66], [-2.04, 5.88, 18.72], [-6.11, 1.18, 19.35], [-2.04, 5.88, 21.12], [-0.0, 4.7, 21.75], [-2.06, 3.52, 23.75], [-1.94, 5.44, 26.26], [-6.0, 1.08, 26.14], [-0.13, 1.2, 39.13], [-0.12, 4.05, 39.13], [-3.77, -0.9, 39.13], [-1.35, 6.15, 38.83], [-4.43, 4.45, 38.48], [-1.27, 2.62, 38.48], [-4.43, 0.81, 38.48], [-2.5, 4.14, 38.02], [-2.5, 1.11, 38.01], [-5.12, 2.62, 38.0], [-4.55, -2.39, 36.53], [-4.55, 0.58, 36.53], [-1.01, 2.63, 36.53], [-1.34, 6.15, 36.73], [-2.33, 0.82, 35.53], [-5.46, 2.62, 35.54], [-2.33, 4.43, 35.53], [-5.41, -0.9, 35.52], [-3.38, 2.62, 34.81], [-0.13, 4.08, 34.45], [-0.14, 1.17, 34.44], [-3.73, -0.9, 34.45], [-2.18, 4.7, 33.01], [-2.19, 0.58, 32.96], [-5.75, 2.64, 32.97], [-3.36, 2.7, 32.36], [-0.32, 4.39, 32.49], [-3.37, -0.9, 32.47], [-0.32, 0.88, 32.45], [-4.57, 0.57, 31.93], [-4.55, -2.36, 31.98], [-1.02, 2.64, 31.99], [-0.47, 4.72, 30.56], [-0.5, 0.56, 30.5], [-3.0, -0.88, 30.53], [-3.51, 2.62, 30.2], [-4.46, 4.41, 28.94], [-1.53, 2.48, 28.94], [-4.57, 0.79, 29.53], [-1.32, 6.15, 29.54], [-5.58, -0.85, 28.23], [-2.21, 0.35, 28.31], [-2.13, 4.68, 28.51], [-5.73, 2.61, 28.43]], "largest_force_eV_per_A": 0.056}, "notes_on_the_results": {"warnings": ["The joined cell has rearranged, moving an atom of O in La₂O₂Se by 1.4 Å, and another search could end elsewhere."]}, "run_times": ["structure search with the learned potential PET-MAD and D3 (89 atoms): 414 s on 16 vCPUs (AMD EPYC).", "r²SCAN+rVV10 potentials and edges of a bulk crystal in our DFT code (5 atoms): 5 s on 16 vCPUs (AMD EPYC).", "HSE06 band edges of a bulk crystal in our DFT code (5 atoms): 7 s on 16 vCPUs (AMD EPYC).", "r²SCAN+rVV10 relaxation of a slab in our DFT code, 5 runs (44 to 89 atoms): 61 to 959 s each on 16 vCPUs (AMD EPYC, Intel Xeon).", "r²SCAN+rVV10 single point of a slab in our DFT code, 5 runs (44 to 89 atoms): 69 to 273 s each on 16 vCPUs (AMD EPYC, Intel Xeon)."]}